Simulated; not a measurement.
{"formula": "Fr4InSbCl12", "space_group": "P4/mmm", "property": "relaxed structure and formation energy", "method": {"name": "r²SCAN+rVV10", "program": "dft", "known_error": "On compounds with a large volume per atom in our tests, it missed measured formation enthalpies by 0.06 eV per atom and volumes by 1.7% on average."}, "notes": ["A learned potential took the relaxation's first steps, and DFT finished it. No distortion of lower symmetry was looked for, except any that an order of spins or orbitals brings, so the crystal may be unstable against one.", "The values with spin–orbit coupling rest on a further run, with no atom moved. All the others leave it out.", "The hull is built from a list of measured and predicted phases of these elements, in the same method. Most of those were relaxed by a learned potential and then loosely by DFT, which in a few left the potential's cell as it was.", "A label such as Cl1 counts that element's sites, in the structure's order.", "Our list of phases has no other structure of this formula, so none was compared.", "Nearly all the compounds of Fr from which the hull is built are copies of like elements' compounds, so a missing competing phase is likelier than usual.", "Francium has no stable isotope, so this crystal is radioactive.", "The gap of a halide in r²SCAN+rVV10 is typically 25 to 35% too narrow, by our tests."], "caution": "Some of these results are doubtful; see the notes after them.", "structure": {"cell": {"a": 7.407, "c": 10.345}, "sites": [["Fr", "4i", 0, 0.5, 0.2313], ["In", "1a", 0, 0, 0], ["Sb", "1d", 0.5, 0.5, 0.5], ["Cl", "2g", 0, 0, 0.247], ["Cl", "2h", 0.5, 0.5, 0.2686], ["Cl", "4j", 0.2418, 0.2418, 0], ["Cl", "4k", 0.271, 0.271, 0.5]], "relaxed_in": "r²SCAN+rVV10", "before_relaxation": {"source": "a guess, made by putting other elements into another crystal's structure, with its cell estimated from like compounds, by learned potentials and a fit to DFT's volumes", "space_group": "P4/mmm", "cell": {"a": 7.524, "c": 10.53}, "sites": [["Fr", "4i", 0, 0.5, 0.2255], ["In", "1a", 0, 0, 0], ["Sb", "1d", 0.5, 0.5, 0.5], ["Cl", "2g", 0, 0, 0.2455], ["Cl", "2h", 0.5, 0.5, 0.2699], ["Cl", "4j", 0.2407, 0.2407, 0], ["Cl", "4k", 0.2718, 0.2718, 0.5]]}}, "values": {"formation_energy_eV_per_atom": -1.763, "energy_above_hull_meV_per_atom": 0, "band_gap_eV": 1.3, "density_g_per_cm3": 4.55, "volume_Å3_per_atom": 31.53, "magnetic_order": "none", "formation_energy_with_spin_orbit_eV_per_atom": -1.76, "band_gap_with_spin_orbit_eV": 1.31, "dimensions_of_bonding": 3, "is_polar": false, "nearest_neighbours_Å": {"Sb–Cl": 2.39, "In–Cl": 2.53, "Fr–Cl": 3.55}, "neighbours": {"Fr": "12 Cl at 3.55 to 3.83 Å [FrCl₁₂ cuboctahedron]", "In": "6 Cl (4 at 2.53 and 2 at 2.56 Å) [InCl₆ octahedron]", "Sb": "6 Cl (2 at 2.39 and 4 at 2.40 Å) [SbCl₆ octahedron]", "Cl1 and Cl3": "1 In at 2.53 to 2.56 Å and 4 Fr at 3.55 to 3.71 Å", "Cl2 and Cl4": "1 Sb at 2.39 to 2.40 Å and 4 Fr at 3.72 to 3.83 Å"}, "lowest_mixture_of_other_formulas": [{"formula": "FrSbCl6", "space_group": "C2/c", "share_of_atoms": 0.444, "formation_energy_eV_per_atom": -1.378, "structure_is_by_analogy": true}, {"formula": "Fr3In2Cl9", "space_group": "R-3c", "share_of_atoms": 0.389, "formation_energy_eV_per_atom": -1.916, "structure_is_by_analogy": true}, {"formula": "FrCl", "space_group": "Pm-3m", "share_of_atoms": 0.167, "formation_energy_eV_per_atom": -2.266, "structure_is_by_analogy": true}], "energy_above_that_mixture_meV_per_atom": -28}, "notes_on_the_results": {"notes": ["The formation energy is relative to bcc Fr (a calculated form, as the solid has never been made), fcc In, rhombohedral Sb and Cl₂ molecules.", "The relaxed crystal is itself among the listed phases, one built by analogy with a form of Cs₄InSbCl₁₂.", "No moments survive from a start with parallel spins.", "Whether the band gap is direct is left open, since the calculated cell is nearly 4 copies of a smaller one, whose bands it folds together."]}, "run_times": {"relaxation_and_ground_state": ["The learned potential PET-MAD, first guess at the structure, which DFT may not use (18 atoms): 13 s on 4 vCPUs (Intel Xeon).", "r²SCAN+rVV10 single point, 3 runs (18 atoms): from 50 s (18 k-points) to 1.9 min (36 k-points, spin-polarised) on 4 vCPUs (Intel Xeon), summing to 4.0 min.", "r²SCAN+rVV10 relaxation (18 atoms, 36 k-points, 6 steps): 86 s on 16 vCPUs (Intel Xeon).", "r²SCAN+rVV10 single point with band energies (18 atoms, 3×3×3 k-mesh, bands at 29 k-points): 26 s on 16 vCPUs (Intel Xeon).", "r²SCAN+rVV10 single point with band energies (18 atoms, 3×3×3 k-mesh, bands at 3 k-points): 44 s on 4 vCPUs (Intel Xeon).", "r²SCAN+rVV10+SOC single point with band energies (18 atoms, 18 k-points, bands at 9 k-points): 2.1 min on 16 vCPUs (Intel Xeon).", "Together these used 83 vCPU-minutes."]}}